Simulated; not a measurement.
{"formula": "La2AuS4", "space_group": "P2_1/c", "property": "effective masses", "method": {"name": "r²SCAN without spin–orbit coupling or phonons, as the bare bands' conductivity masses, averaged over each edge's carriers at 300 K", "program": "The DFT code and BoltzTraP2 26.3.1", "known_error": "In our tests against HSE06 with spin–orbit coupling, r²SCAN's mean masses were 8% off for the electrons of 12 semiconductors and 13% off for the holes of nine, which were mostly too light."}, "notes": ["A carrier's mass is the harmonic mean over directions.", "The distance to the next band is the least at one k-point, among the states within 0.1 eV of the edge.", "Spin–orbit coupling on its heavy atoms can change the masses markedly.", "Coordinates of k are in the reciprocal axes of the conventional cell.", "The remaining notes are on the crystal's structure and ground state.", "The gap in r²SCAN is typically 20 to 30% too narrow, by our tests."], "values": {"electron_mass_mₑ": 1.1, "electron_masses_by_direction_mₑ": {"at 9° from a": 0.61, "along b": 1.2, "at 9° from the normal to the ab plane": 3.6}, "electron_density_of_states_mass_mₑ": 2.1, "effective_density_of_conduction_states_at_300_K_per_cm3": 7.8e+19, "conduction_bottom_at": "near k = (0, 0.42, 0)", "distance_to_the_next_conduction_band_eV": 0.0, "hole_mass_mₑ": 1.6, "hole_masses_by_direction_mₑ": {"at 8° from the normal to the ab plane": 1.1, "along b": 2.0, "at 8° from a": 2.2}, "hole_density_of_states_mass_mₑ": 3.7, "effective_density_of_valence_states_at_300_K_per_cm3": 1.8e+20, "valence_top_at": "zone-boundary point k = (0.5, 0.5, 0)", "distance_to_the_next_valence_band_eV": 0.0}, "structure": {"cell": {"a": 8.01, "b": 7.596, "c": 10.95, "beta": 102.6}, "sites": [["La", "4e", 0.0457, 0.1991, 0.3465], ["La", "4e", 0.4392, 0.1413, 0.16], ["Au", "4e", 0.3468, 0.5925, 0.0547], ["S", "4e", 0.1063, 0.5436, 0.4678], ["S", "4e", 0.1561, 0.1103, 0.6119], ["S", "4e", 0.2551, 0.6079, 0.7951], ["S", "4e", 0.4284, 0.1973, 0.8998]], "relaxed_in": "r²SCAN", "starting_structure": "a guess, made by putting other elements into another crystal's structure, and relaxing or resizing it with learned potentials"}, "ground_state": {"method": "r²SCAN", "program": "dft", "energy_above_hull_meV_per_atom": 40, "magnetic_order": "none"}, "run_times": {"this_property": ["r²SCAN single point with band energies, 6 runs (28 atoms, 18 k-points): from 21 s (bands at 28 k-points) to 97 s (bands at 320 k-points) on 16 vCPUs (AMD EPYC), summing to 6.5 min.", "r²SCAN single point with band energies (28 atoms, 18 k-points, bands at 2 k-points): 21 s on 4 vCPUs (AMD EPYC).", "BoltzTraP2, band interpolation and Boltzmann transport (28 atoms, 9 bands, 593 irreducible k-points): 13 s on 4 vCPUs (Intel Xeon).", "Together these used 1.8 vCPU-hours."]}}